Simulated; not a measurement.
{"material": "C2/c Nb₂O₅(001) on R-3m MgCN₂(01-12)", "family": "junctions of semiconductors and insulators", "design": {"substrate": "MgCN2", "film": "Nb2O5", "fit": 1}, "method": "One abrupt interface between two stoichiometric slabs in vacuum, at 0 K, with the film strained to the substrate. Indices are on the axes of each space group's standard setting. Each crystal was relaxed beforehand in r²SCAN+rVV10 in VASP. The learned potential PET-MAD ranked its faces and endings, and with D3 chose the arrangement, and but for magnetic metals and some other magnets set the film's thinning and inner displacements and each slab's far face, which DFT holds as they are. r²SCAN+rVV10 in our DFT code (PAW, 480 eV, dipole correction) relaxed up to 6 Å on each side of the interface, and the same atoms of each slab alone, for up to three pairs of endings. The values are those of the pair with the highest work of separation less the cost of its two cuts, which is the potential's less what the bare slabs gain in DFT. Band edges are those of the unstrained bulk crystals in HSE06, plus any spin–orbit shift from r²SCAN in VASP, lined up by the atoms' potentials in each slab's middle, and followed to the interface along any field there.", "check_against_measurements": {"summary": "The valence offsets were compared with published measurements on 103 pairs, whatever face was measured, and the conduction offsets on 40, many of them derived from measured gaps. They were 0.91 and 0.93 eV off (root mean square). Half of the valence offsets were within 0.38 eV, but 19 missed by over 1 eV, and the worst by 3.9 eV. Sorted afterwards, those with a face that is said to be made neutral by a partly filled plane, or with a warning of a field, did no better than predicting no change, and those with a gap of over 6 eV were about 1.2 eV off. The work and the dipole are unchecked. About a fifth of the library was added after this comparison: most of its magnets, ordered alloys and semimetals, every crystal of over 24 atoms, and those with Pr, Nd or a noble gas.", "properties": {"valence offset": {"bar": "missed, with a mean error in a change of 0.92 eV, against a bar of 0.35 and 1.76 for predicting no change", "least_change_taken_as_resolved": "0.95 eV"}, "conduction offset": {"bar": "missed, with a mean error in a change of 0.70 eV, against a bar of 0.35 and 1.42 for predicting no change", "least_change_taken_as_resolved": "0.95 eV"}}}, "known_limit": "Our DFT code often warns that a k-mesh, which is shifted off Γ, lacks the crystal's symmetry. For 107 bulk crystals with that warning, the HSE06 gaps were within 0.1 eV of VASP's. Its effect on the slabs is untested.", "warnings": ["Nothing tests how far the two crystals would react in time, or whether this interface could be grown. Other faces, endings or oxygen contents can give very different values."], "substrate": {"formula": "MgCN2", "space_group": "R-3m", "lattice_lengths_A": [3.243, 3.243, 14.116], "face": "(01-12)", "cells_in_the_ending": 1, "outer_planes_before_relaxing": "N, MgC at 0.5 Å, N at 0.9 Å, N at 2.6 Å", "on_the_relaxed_bare_face": "each element's outermost atom lies at a depth of 0.0 Å for N, 0.3 Å for C and 0.5 Å for Mg", "hse06_gap_eV": 5.03, "r2scan_rvv10_gap_without_spin_orbit_coupling_eV": 4.21, "spin_orbit_coupling_included": false, "bare_ionisation_energy_eV": 6.16, "bare_electron_affinity_eV": 1.13}, "film": {"formula": "Nb2O5", "space_group": "C2/c", "lattice_lengths_A": [12.77, 4.868, 5.545], "face": "(001)", "cells_in_the_ending": 1, "outer_planes_before_relaxing": "O, O at 0.9 Å, Nb₂O at 1.5 Å, O at 2.2 Å", "on_the_relaxed_bare_face": "each element's outermost atom lies at a depth of 0.0 Å for O and 1.4 Å for Nb", "note": "The lattice lengths are the unstrained crystal's, and the bare levels the strained film's.", "hse06_gap_eV": 4.11, "r2scan_rvv10_gap_without_spin_orbit_coupling_eV": 3.09, "spin_orbit_coupling_included": true, "bare_ionisation_energy_eV": 8.96, "bare_electron_affinity_eV": 4.85}, "fit": "2 cells of Nb₂O₅(001) on 4 of MgCN₂(01-12), with [010] along [01-1-1], in 65.7 Å² and 210 atoms; the film is strained by +4.0% and +1.6% in the plane and −2.4% along its normal", "values": {"valence_offset_eV": -1.64, "conduction_offset_eV": -2.56, "work_of_separation_J_per_m2": 0.56, "shortest_distance_across_A": 2.0, "interface_dipole_eV": 1.17, "alignment": "staggered (type II), with the lower conduction edge in Nb₂O₅ and the higher valence edge in MgCN₂"}, "standard_errors": {}, "definitions": {"valence_offset_eV": "The film's valence edge less the substrate's.", "conduction_offset_eV": "The film's conduction edge less the substrate's.", "work_of_separation_J_per_m2": "The energy to part the interface into two relaxed slabs, with the film still strained.", "shortest_distance_across_A": "The shortest distance between an atom of the substrate and one of the film.", "interface_dipole_eV": "How far joining raises the film's levels against the substrate's, from where a common vacuum level puts them."}, "search": ["the learned potential PET-MAD, with D3's dispersion, relaxed 32 placings, and has a work of separation of 0.57 J/m² for this one", "MgCN₂ ends, before relaxing and in one cell of its face, in N, MgC at 0.5 Å, N at 0.9 Å, N at 2.6 Å", "Nb₂O₅ ends, before relaxing and in one cell of its face, in O, O at 0.9 Å, Nb₂O at 1.5 Å, O at 2.2 Å"], "other_endings": [], "bonding": "shortest distance across 2.00 Å (O–Mg, the film's atom first); contacts within 1.17 times their covalent radii and 0.7 Å of both atoms' shortest: O–Mg 3.0 per nm² at 2.00–2.09 Å, Nb–N 3.0 per nm² at 2.31–2.59 Å", "structure": {"cell_A": [[0.0, 5.064, 0.0], [-12.971, 0.0, 0.0], [0.0, 0.0, 50.4]], "symbols": "N Mg C N N Mg C N N Mg C N N Mg C N N Mg C N N Mg C N N Mg C N N Mg C N N Mg C N N Mg C N N Mg C N N Mg C N N Mg C N N Mg C N N Mg C N N Mg C N N Mg C N N Mg C N N Mg C N N Mg C N N Mg C N N Mg C N N Mg C N N Mg C N N Mg C N N Mg C N N Mg C N N Mg C N O O Nb O Nb O O O O Nb O Nb O O O O Nb O Nb O O O O Nb O Nb O O O O Nb O Nb O O O O Nb O Nb O O O O Nb O Nb O O O O Nb O Nb O O O O Nb O Nb O O O O Nb O Nb O O O O Nb O Nb O O O O Nb O Nb O O O O Nb O Nb O O O O Nb O Nb O O", "substrate_atoms": 112, "positions_from_the_learned_potential_A": [[-8.11, 2.48, 6.84], [-6.49, 3.78, 7.28], [-8.11, 1.31, 7.17], [-8.11, 0.13, 7.54], [-6.49, 3.56, 9.42], [-8.11, 4.95, 9.78], [-9.73, 2.41, 9.83], [-9.73, 1.26, 10.24], [-8.11, 4.58, 11.96], [-9.73, 0.91, 12.41], [-8.11, 3.44, 12.41], [-8.11, 2.3, 12.87], [-6.49, 0.56, 14.57], [-8.11, 1.95, 15.02], [-6.49, 4.48, 15.02], [-9.73, 3.34, 15.48], [-8.11, 1.59, 17.18], [-9.73, 2.99, 17.63], [-8.11, 0.46, 17.63], [-8.11, 4.38, 18.09], [-6.5, 2.68, 19.8], [-8.13, 4.1, 20.26], [-9.75, 1.53, 20.2], [-9.79, 0.38, 20.6], [-8.12, 3.96, 22.42], [-9.75, 0.19, 22.86], [-8.11, 2.75, 22.64], [-8.1, 1.57, 22.8], [-4.87, 2.48, 6.84], [-3.24, 3.78, 7.28], [-4.86, 1.31, 7.17], [-4.86, 0.13, 7.54], [-3.24, 3.56, 9.42], [-4.87, 4.95, 9.78], [-6.49, 2.41, 9.83], [-6.49, 1.26, 10.24], [-4.86, 4.58, 11.96], [-6.49, 0.91, 12.41], [-4.86, 3.44, 12.41], [-4.86, 2.3, 12.87], [-3.24, 0.56, 14.57], [-4.86, 1.95, 15.02], [-3.24, 4.48, 15.02], [-6.49, 3.34, 15.48], [-4.86, 1.59, 17.18], [-6.49, 2.99, 17.63], [-4.86, 0.46, 17.63], [-4.86, 4.38, 18.09], [-3.27, 2.55, 19.83], [-4.86, 4.0, 20.28], [-6.44, 1.53, 20.22], [-6.38, 0.39, 20.63], [-4.97, 3.7, 22.6], [-6.56, 0.21, 22.74], [-5.08, 2.64, 23.2], [-5.19, 1.57, 23.81], [-1.62, 2.48, 6.84], [-0.0, 3.78, 7.28], [-1.62, 1.31, 7.17], [-1.62, 0.13, 7.54], [-0.0, 3.56, 9.42], [-1.62, 4.95, 9.78], [-3.24, 2.41, 9.83], [-3.24, 1.26, 10.24], [-1.62, 4.58, 11.96], [-3.24, 0.91, 12.41], [-1.62, 3.44, 12.41], [-1.62, 2.3, 12.87], [-0.0, 0.56, 14.57], [-1.62, 1.95, 15.02], [-0.0, 4.48, 15.02], [-3.24, 3.34, 15.48], [-1.62, 1.59, 17.18], [-3.24, 2.99, 17.63], [-1.62, 0.46, 17.63], [-1.62, 4.38, 18.09], [-12.94, 2.6, 19.75], [-1.61, 3.95, 20.25], [-3.27, 1.42, 20.3], [-3.27, 0.29, 20.77], [-1.48, 3.51, 22.32], [-3.1, 4.79, 22.96], [-1.59, 2.36, 22.76], [-1.68, 1.23, 23.17], [-11.35, 2.48, 6.84], [-9.73, 3.78, 7.28], [-11.35, 1.31, 7.17], [-11.35, 0.13, 7.54], [-9.73, 3.56, 9.42], [-11.35, 4.95, 9.78], [-0.0, 2.41, 9.83], [-0.0, 1.26, 10.24], [-11.35, 4.58, 11.96], [0.0, 0.91, 12.41], [-11.35, 3.44, 12.41], [-11.35, 2.3, 12.87], [-9.73, 0.56, 14.57], [-11.35, 1.95, 15.02], [-9.73, 4.48, 15.02], [-12.97, 3.34, 15.48], [-11.35, 1.59, 17.18], [0.0, 2.99, 17.63], [-11.35, 0.46, 17.63], [-11.35, 4.38, 18.09], [-9.71, 2.68, 19.8], [-11.34, 4.02, 20.28], [-12.97, 1.46, 20.18], [-0.03, 0.32, 20.6], [-11.32, 3.78, 22.51], [-0.02, 0.01, 22.75], [-11.41, 2.59, 22.85], [-11.5, 1.43, 23.15], [-7.33, 3.21, 43.56], [-6.24, 0.56, 42.57], [-7.6, 4.11, 42.14], [-3.06, 1.96, 42.36], [-4.9, 1.64, 41.81], [-5.7, 3.27, 41.29], [-1.72, 0.06, 40.88], [-4.66, 0.72, 40.32], [-7.26, 0.06, 39.95], [-1.81, 4.14, 39.35], [-3.62, 3.55, 39.37], [-5.5, 4.15, 39.29], [-6.45, 2.56, 38.68], [-2.46, 0.69, 38.19], [-5.49, 0.08, 37.81], [-1.5, 3.29, 37.33], [-2.54, 1.7, 36.7], [-4.36, 2.31, 36.71], [-6.19, 1.7, 36.69], [-7.18, 3.28, 36.05], [-3.21, 0.1, 35.59], [-6.19, 0.69, 35.19], [-2.23, 2.57, 34.72], [-3.22, 4.16, 34.09], [-5.05, 3.55, 34.07], [-6.87, 4.16, 34.08], [-1.42, 0.03, 33.45], [-3.92, 0.7, 32.96], [-6.95, 0.08, 32.58], [-2.97, 3.29, 32.1], [-4.0, 1.7, 31.47], [-5.82, 2.31, 31.48], [-7.65, 1.7, 31.46], [-2.15, 0.75, 30.82], [-4.66, 0.14, 30.27], [-7.67, 0.67, 29.97], [-3.69, 2.6, 29.43], [-4.64, 4.19, 28.79], [-6.48, 3.52, 28.8], [-1.83, 1.63, 28.85], [-2.78, 0.03, 28.19], [-5.37, 0.61, 27.55], [-1.85, 2.63, 27.29], [-4.41, 3.26, 26.79], [-5.08, 1.67, 26.1], [-7.11, 1.99, 25.88], [-2.32, 4.21, 26.15], [-3.45, 0.73, 25.76], [-2.86, 3.55, 24.63], [-0.84, 0.68, 43.56], [-12.73, 3.09, 42.57], [-1.11, 1.57, 42.14], [-9.55, 4.49, 42.36], [-11.39, 4.17, 41.81], [-12.19, 0.74, 41.29], [-8.21, 2.6, 40.88], [-11.15, 3.25, 40.32], [-0.78, 2.59, 39.95], [-8.3, 1.61, 39.35], [-10.11, 1.01, 39.37], [-11.98, 1.62, 39.29], [-12.94, 0.03, 38.68], [-8.95, 3.22, 38.19], [-11.97, 2.61, 37.81], [-7.99, 0.76, 37.33], [-9.03, 4.23, 36.7], [-10.84, 4.84, 36.71], [-12.68, 4.23, 36.69], [-0.69, 0.75, 36.05], [-9.7, 2.63, 35.59], [-12.67, 3.22, 35.19], [-8.71, 0.04, 34.72], [-9.7, 1.62, 34.09], [-11.53, 1.02, 34.07], [-0.38, 1.62, 34.08], [-7.9, 2.56, 33.45], [-10.41, 3.24, 32.96], [-0.46, 2.61, 32.58], [-9.45, 0.76, 32.1], [-10.49, 4.23, 31.47], [-12.3, 4.84, 31.48], [-1.17, 4.23, 31.46], [-8.64, 3.28, 30.82], [-11.14, 2.62, 30.38], [-1.18, 3.22, 29.96], [-10.19, 0.02, 29.5], [-11.13, 1.59, 28.9], [-0.04, 1.02, 28.82], [-8.29, 4.09, 28.88], [-9.33, 2.53, 28.22], [-11.91, 3.23, 27.8], [-8.37, 0.03, 27.37], [-10.92, 0.73, 26.97], [-11.56, 4.15, 26.33], [-0.41, 4.46, 25.68], [-8.94, 1.54, 26.16], [-10.23, 3.03, 25.63], [-9.37, 0.44, 24.85]], "relaxed_positions_A": [[-8.11, 2.48, 6.84], [-6.49, 3.78, 7.28], [-8.11, 1.31, 7.17], [-8.11, 0.13, 7.54], [-6.49, 3.56, 9.42], [-8.11, 4.95, 9.78], [-9.73, 2.41, 9.83], [-9.73, 1.26, 10.24], [-8.11, 4.58, 11.96], [-9.73, 0.91, 12.41], [-8.11, 3.44, 12.41], [-8.11, 2.3, 12.87], [-6.49, 0.56, 14.57], [-8.11, 1.95, 15.02], [-6.49, 4.48, 15.02], [-9.73, 3.34, 15.48], [-8.11, 1.59, 17.18], [-9.73, 2.99, 17.63], [-8.11, 0.46, 17.63], [-8.11, 4.38, 18.09], [-6.5, 2.7, 19.82], [-8.13, 4.08, 20.25], [-9.73, 1.53, 20.24], [-9.74, 0.38, 20.66], [-8.1, 3.86, 22.48], [-9.8, 0.16, 22.83], [-8.14, 2.71, 22.9], [-8.18, 1.56, 23.31], [-4.87, 2.48, 6.84], [-3.24, 3.78, 7.28], [-4.86, 1.31, 7.17], [-4.86, 0.13, 7.54], [-3.24, 3.56, 9.42], [-4.87, 4.95, 9.78], [-6.49, 2.41, 9.83], [-6.49, 1.26, 10.24], [-4.86, 4.58, 11.96], [-6.49, 0.91, 12.41], [-4.86, 3.44, 12.41], [-4.86, 2.3, 12.87], [-3.24, 0.56, 14.57], [-4.86, 1.95, 15.02], [-3.24, 4.48, 15.02], [-6.49, 3.34, 15.48], [-4.86, 1.59, 17.18], [-6.49, 2.99, 17.63], [-4.86, 0.46, 17.63], [-4.86, 4.38, 18.09], [-3.28, 2.58, 19.81], [-4.87, 4.03, 20.26], [-6.48, 1.56, 20.25], [-6.46, 0.42, 20.69], [-4.97, 3.73, 22.57], [-6.57, 0.21, 22.79], [-5.03, 2.63, 23.12], [-5.09, 1.53, 23.67], [-1.62, 2.48, 6.84], [-0.0, 3.78, 7.28], [-1.62, 1.31, 7.17], [-1.62, 0.13, 7.54], [-0.0, 3.56, 9.42], [-1.62, 4.95, 9.78], [-3.24, 2.41, 9.83], [-3.24, 1.26, 10.24], [-1.62, 4.58, 11.96], [-3.24, 0.91, 12.41], [-1.62, 3.44, 12.41], [-1.62, 2.3, 12.87], [0.0, 0.56, 14.57], [-1.62, 1.95, 15.02], [0.0, 4.48, 15.02], [-3.24, 3.34, 15.48], [-1.62, 1.59, 17.18], [-3.24, 2.99, 17.63], [-1.62, 0.46, 17.63], [-1.62, 4.38, 18.09], [-12.93, 2.61, 19.76], [-1.61, 3.98, 20.23], [-3.29, 1.45, 20.28], [-3.3, 0.32, 20.75], [-1.52, 3.55, 22.28], [-3.13, 4.87, 22.91], [-1.6, 2.39, 22.72], [-1.69, 1.26, 23.15], [-11.35, 2.48, 6.84], [-9.73, 3.78, 7.28], [-11.35, 1.31, 7.17], [-11.35, 0.13, 7.54], [-9.73, 3.56, 9.42], [-11.35, 4.95, 9.78], [-0.0, 2.41, 9.83], [-0.0, 1.26, 10.24], [-11.35, 4.58, 11.96], [0.0, 0.91, 12.41], [-11.35, 3.44, 12.41], [-11.35, 2.3, 12.87], [-9.73, 0.56, 14.57], [-11.35, 1.95, 15.02], [-9.73, 4.48, 15.02], [-12.97, 3.34, 15.48], [-11.35, 1.59, 17.18], [0.0, 2.99, 17.63], [-11.35, 0.46, 17.63], [-11.35, 4.38, 18.09], [-9.72, 2.68, 19.83], [-11.37, 4.04, 20.28], [-12.96, 1.47, 20.19], [-0.03, 0.32, 20.61], [-11.35, 3.79, 22.54], [-0.06, 0.0, 22.79], [-11.43, 2.58, 22.83], [-11.52, 1.42, 23.1], [-7.16, 3.32, 43.32], [-6.08, 0.67, 42.33], [-7.43, 4.22, 41.9], [-2.9, 2.07, 42.12], [-4.74, 1.75, 41.58], [-5.54, 3.38, 41.06], [-1.56, 0.17, 40.65], [-4.5, 0.83, 40.09], [-7.1, 0.17, 39.71], [-1.65, 4.25, 39.11], [-3.46, 3.66, 39.14], [-5.33, 4.26, 39.05], [-6.28, 2.67, 38.45], [-2.3, 0.8, 37.96], [-5.32, 0.19, 37.57], [-1.34, 3.4, 37.09], [-2.38, 1.81, 36.46], [-4.19, 2.42, 36.47], [-6.02, 1.81, 36.45], [-7.01, 3.39, 35.82], [-3.05, 0.21, 35.35], [-6.02, 0.8, 34.95], [-2.06, 2.68, 34.49], [-3.05, 4.27, 33.85], [-4.88, 3.66, 33.84], [-6.7, 4.27, 33.84], [-1.25, 0.14, 33.21], [-3.75, 0.81, 32.73], [-6.78, 0.19, 32.34], [-2.8, 3.4, 31.86], [-3.84, 1.81, 31.23], [-5.65, 2.42, 31.24], [-7.49, 1.81, 31.22], [-1.99, 0.86, 30.59], [-4.48, 0.22, 30.08], [-7.51, 0.78, 29.75], [-3.52, 2.67, 29.23], [-4.56, 4.26, 28.59], [-6.36, 3.59, 28.66], [-1.7, 1.73, 28.63], [-2.58, 0.13, 27.98], [-5.22, 0.68, 27.44], [-1.68, 2.78, 27.08], [-4.36, 3.34, 26.65], [-4.96, 1.74, 25.96], [-6.96, 1.97, 25.74], [-2.08, 4.38, 25.98], [-3.3, 0.84, 25.63], [-2.78, 3.64, 24.56], [-0.68, 0.79, 43.32], [-12.56, 3.2, 42.33], [-0.95, 1.68, 41.9], [-9.38, 4.6, 42.12], [-11.22, 4.28, 41.58], [-12.03, 0.85, 41.06], [-8.04, 2.71, 40.65], [-10.99, 3.36, 40.09], [-0.61, 2.7, 39.71], [-8.13, 1.72, 39.11], [-9.94, 1.12, 39.14], [-11.82, 1.73, 39.05], [-12.77, 0.14, 38.45], [-8.78, 3.33, 37.96], [-11.81, 2.73, 37.57], [-7.82, 0.87, 37.09], [-8.86, 4.34, 36.46], [-10.68, 4.95, 36.47], [-12.51, 4.34, 36.45], [-0.52, 0.86, 35.82], [-9.53, 2.74, 35.35], [-12.51, 3.33, 34.95], [-8.55, 0.15, 34.49], [-9.54, 1.73, 33.85], [-11.37, 1.13, 33.84], [-0.22, 1.73, 33.84], [-7.74, 2.67, 33.21], [-10.24, 3.35, 32.73], [-0.3, 2.73, 32.34], [-9.29, 0.87, 31.86], [-10.32, 4.34, 31.23], [-12.14, 4.95, 31.24], [-1.0, 4.34, 31.22], [-8.47, 3.39, 30.59], [-10.96, 2.77, 30.1], [-1.01, 3.34, 29.73], [-10.01, 0.13, 29.26], [-10.99, 1.72, 28.62], [0.12, 1.16, 28.6], [-8.19, 4.14, 28.63], [-9.11, 2.58, 27.93], [-11.6, 3.32, 27.39], [-8.24, 0.06, 27.11], [-10.79, 0.81, 26.79], [-11.27, 4.29, 25.91], [-0.18, 4.58, 25.36], [-8.84, 1.5, 25.81], [-10.03, 2.86, 25.34], [-9.64, 0.11, 24.82]], "largest_force_eV_per_A": 0.046}, "run_times": ["structure search with the learned potential PET-MAD and D3 (210 atoms): 999 s on 16 vCPUs (AMD EPYC).", "r²SCAN+rVV10 potentials and edges of a bulk crystal in our DFT code, 2 runs (4 to 14 atoms): 4 to 8 s each on 16 vCPUs (AMD EPYC, Intel Xeon).", "HSE06 band edges of a bulk crystal in our DFT code, 2 runs (4 to 14 atoms): 6 to 19 s each on 16 vCPUs (AMD EPYC, Intel Xeon).", "r²SCAN+rVV10 relaxation of a slab in our DFT code, 4 runs (98 to 210 atoms): 88 to 1,874 s each on 16 vCPUs (Intel Xeon).", "r²SCAN+rVV10 single point of a slab in our DFT code, 3 runs (98 to 210 atoms): 64 to 142 s each on 16 vCPUs (Intel Xeon)."]}